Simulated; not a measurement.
{"formula": "Ba2Ag3P4", "space_group": "Ibam", "property": "Bader charges", "method": {"name": "r²SCAN, with Bader's analysis of the density", "program": "our DFT code", "known_error": "In our tests on over 100 crystals, our DFT code's and VASP's mean charges of an element differed by 0.01 e in the median, and by about 0.3 e at most, in perchlorates, where our DFT code's match a calculation with all the electrons."}, "notes": ["Sites are numbered by element in the order of the structure's list, and are given only where an element's atoms differ by 0.05 e or more.", "A Bader charge is not an oxidation state: in a salt it's usually smaller, and in an alloy it also counts how the atoms share the space.", "Our own script averages the atoms' charges, and gives any maximum of the density on a bond between two like atoms of a non-metal or metalloid to those atoms.", "Electrons between the atoms, as in an electride, count as an atom's unless the density has a maximum there."], "structure": {"cell": {"a": 9.874, "b": 12.988, "c": 6.45}, "sites": [["Ba", "8j", 0.2038, 0.3897, 0], ["Ag", "4a", 0, 0, 0.25], ["Ag", "8g", 0, 0.2251, 0.25], ["P", "8j", 0.1321, 0.6455, 0], ["P", "8j", 0.1487, 0.1219, 0]], "relaxed_in": "r²SCAN", "starting_structure": "a guess, made by putting other elements into another crystal's structure, and relaxing or resizing it with learned potentials"}, "values": {"mean_charges_e": {"Ba": 1.37, "Ag": 0.06, "P": -0.73}, "charges_of_unlike_sites_e": {"P1": -0.83, "P2": -0.62}, "mean_basin_volumes_Å3": {"Ba": 26.1, "Ag": 19.4, "P": 24.1}}, "ground_state": {"method": "r²SCAN", "program": "our DFT code", "energy_above_hull_meV_per_atom": 27, "magnetic_order": "none"}, "run_times": {"this_property": ["Our DFT code, r²SCAN single point with Bader charges (18 atoms, 256 k-points): 31 s on 16 vCPUs (AMD EPYC)."]}}